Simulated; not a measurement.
{"formula": "Fr3KCd2F9", "space_group": "P-3m1", "property": "magnetic ground state among collinear orders", "method": {"name": "r²SCAN", "program": "dft", "known_error": "On oxides and halides that come out as metals without a U in our tests, it told rightly whether a magnet has a net moment or is an antiferromagnet in 25 of 44, and gave moments to 32 of 38 that have no magnetic order."}, "notes": ["The moments are spins alone, and a site's is that within a sphere whose radius is about 0.4 of its atom's shortest bond.", "A label such as F1 counts that element's sites, in the structure's order.", "The values with spin–orbit coupling rest on a further run, with no atom moved and the spins started along c. All the others leave it out.", "Nearly all the compounds of Fr from which the hull is built are copies of like elements' compounds, so a missing competing phase is likelier than usual.", "Without a U, r²SCAN can turn an insulating oxide or halide with moments into a metal.", "r²SCAN can give a metal moments that are too large, or that the real one lacks, and can choose the wrong order."], "caution": "Some of these results are doubtful; see the notes after them.", "structure": {"cell": {"a": 6.511, "c": 8.044}, "sites": [["Fr", "1a", 0, 0, 0], ["Fr", "2d", "1/3", "2/3", 0.3459], ["K", "1b", 0, 0, 0.5], ["Cd", "2d", "1/3", "2/3", 0.8494], ["F", "3e", 0.5, 0, 0], ["F", "6i", 0.179, 0.821, 0.6931]], "relaxed_in": "r²SCAN", "starting_structure": "a guess, made by putting other elements into another crystal's structure, with its cell estimated from like compounds, by learned potentials and a fit to DFT's volumes"}, "values": {"magnetic_order": "ferromagnetic", "kind_of_order_is_decided_in_this_method": false, "net_moment_μB_per_formula_unit": 1.0, "magnetisation_T": 0.039, "site_moments_μB": {"Cd": 0.11, "F1": 0.1, "F2": 0.09}, "spin_polarisation_at_fermi_level_percent": -100, "whole_band_gap_of_the_insulating_spin_eV": 5.37, "with_spin_orbit": {"net_spin_moment_μB_per_formula_unit": 1.0}, "without_it_on_the_same_k_points": {"net_spin_moment_μB_per_formula_unit": 1.0}, "list_of_orders": [{"order": "parallel spins", "energy_meV_per_magnetic_atom": 0}, {"order": "no moments", "energy_meV_per_magnetic_atom": 39}]}, "ground_state": {"method": "r²SCAN", "program": "dft", "energy_above_hull_meV_per_atom": 2}, "notes_on_the_results": {"notes": ["By their coarse meshes of k-points, the list's energies can be several meV off.", "The polarisation is averaged over about 0.1 eV, and is negative since it favours the minority spin.", "The magnetic order is undecided, since a rougher run with opposed spins, which are slight within the atomic spheres, ended near or below parallel spins and wasn't followed up. The values are for the lowest of the other states. The pairs that F bridges at over 140° are Cd–F–Cd at 4.47 Å (180°).", "No state is clearly lower than this one, of those found from seven collinear starts. The list's distances and energies, per Cd, are from rougher runs with fewer k-points, on the structure relaxed from parallel spins. With the full k-points, and relaxed only where that promised a gain, the best other state lies 41 meV per Cd higher. One rougher run, whose opposed spins are slight within the atomic spheres, ended 0.7 meV per Cd above parallel spins, and isn't counted among the other states. So parallel spins may lead by less or not at all.", "The ground state's Fermi level lies about 0.2 eV below a gap of about 4.9 eV, with 1 hole between them for every 15 atoms. It is a half-metal, with its gap in the majority spin."]}}